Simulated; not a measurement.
{"material": "Pca2₁ PtGeSe(010) on P6₃/mmc SrCuAs(10-10)", "family": "junctions of semiconductors and insulators", "design": {"substrate": "SrCuAs", "film": "PtGeSe", "fit": 1}, "method": "One abrupt interface between two stoichiometric slabs in vacuum, at 0 K, with the film strained to the substrate. Indices are on the axes of each space group's standard setting. Each crystal was relaxed beforehand in r²SCAN+rVV10 in VASP. The learned potential PET-MAD ranked its faces and endings, and with D3 chose the arrangement, and but for magnetic metals and some other magnets set the film's thinning and inner displacements and each slab's far face, which DFT holds as they are. r²SCAN+rVV10 in our DFT code (PAW, 480 eV, dipole correction) relaxed up to 6 Å on each side of the interface, and the same atoms of each slab alone, for up to three pairs of endings. The values are those of the pair with the highest work of separation less the cost of its two cuts, which is the potential's less what the bare slabs gain in DFT. Band edges are those of the unstrained bulk crystals in HSE06, plus any spin–orbit shift from r²SCAN in VASP, lined up by the atoms' potentials in each slab's middle, and followed to the interface along any field there.", "check_against_measurements": {"summary": "The valence offsets were compared with published measurements on 103 pairs, whatever face was measured, and the conduction offsets on 40, many of them derived from measured gaps. They were 0.91 and 0.93 eV off (root mean square). Half of the valence offsets were within 0.38 eV, but 19 missed by over 1 eV, and the worst by 3.9 eV. Sorted afterwards, those with a face that is said to be made neutral by a partly filled plane, or with a warning of a field, did no better than predicting no change, and those with a gap of over 6 eV were about 1.2 eV off. The work and the dipole are unchecked. About a fifth of the library was added after this comparison: most of its magnets, ordered alloys and semimetals, every crystal of over 24 atoms, and those with Pr, Nd or a noble gas.", "properties": {"valence offset": {"bar": "missed, with a mean error in a change of 0.92 eV, against a bar of 0.35 and 1.76 for predicting no change", "least_change_taken_as_resolved": "0.95 eV"}, "conduction offset": {"bar": "missed, with a mean error in a change of 0.70 eV, against a bar of 0.35 and 1.42 for predicting no change", "least_change_taken_as_resolved": "0.95 eV"}}}, "warnings": ["Nothing tests how far the two crystals would react in time, or whether this interface could be grown. Other faces, endings or oxygen contents can give very different values."], "caution": "Some of these results are doubtful; see the notes after them.", "substrate": {"formula": "SrCuAs", "space_group": "P6_3/mmc", "lattice_lengths_A": [4.242, 4.242, 8.512], "face": "(10-10)", "cells_in_the_ending": 1, "outer_planes_before_relaxing": "Cu, As at 1.2 Å, Sr₂ at 2.4 Å", "on_the_relaxed_bare_face": "each element's outermost atom lies at a depth of 0.0 Å for Cu, 0.8 Å for As and 2.1 Å for Sr", "hse06_gap_eV": 0.52, "r2scan_rvv10_gap_without_spin_orbit_coupling_eV": 0.11, "spin_orbit_coupling_included": true, "bare_ionisation_energy_eV": 3.52, "bare_electron_affinity_eV": 3.0}, "film": {"formula": "PtGeSe", "space_group": "Pca2_1", "lattice_lengths_A": [6.037, 6.093, 6.01], "face": "(010)", "cells_in_the_ending": 1, "outer_planes_before_relaxing": "Se₂, Pt₂ at 0.8 Å, Ge₂ at 1.5 Å, Ge₂ at 3.0 Å", "on_the_relaxed_bare_face": "each element's outermost atom lies at a depth of 0.0 Å for Se, 0.9 Å for Pt and 1.5 Å for Ge", "note": "The lattice lengths are the unstrained crystal's, and the bare levels the strained film's.", "hse06_gap_eV": 0.9, "r2scan_rvv10_gap_without_spin_orbit_coupling_eV": 0.67, "spin_orbit_coupling_included": true, "bare_ionisation_energy_eV": 5.89, "bare_electron_affinity_eV": 4.99}, "fit": "2 cells of PtGeSe(010) on 2 of SrCuAs(10-10), with [10-1] along [1-210], in 72.2 Å² and 168 atoms; the film is strained by +0.0% and −0.5% in the plane and +0.3% along its normal", "values": {"valence_offset_eV": -0.91, "conduction_offset_eV": -0.54, "work_of_separation_J_per_m2": 1.05, "shortest_distance_across_A": 2.37, "interface_dipole_eV": 1.45, "alignment": "a broken gap (type III), with the lower conduction edge in PtGeSe and the higher valence edge in SrCuAs"}, "standard_errors": {"valence_offset_eV": 0.2, "conduction_offset_eV": 0.2, "interface_dipole_eV": 0.2}, "definitions": {"valence_offset_eV": "The film's valence edge less the substrate's.", "conduction_offset_eV": "The film's conduction edge less the substrate's.", "work_of_separation_J_per_m2": "The energy to part the interface into two relaxed slabs, with the film still strained.", "shortest_distance_across_A": "The shortest distance between an atom of the substrate and one of the film.", "interface_dipole_eV": "How far joining raises the film's levels against the substrate's, from where a common vacuum level puts them.", "standard_errors": "Rough allowances for tied endings, a field in a slab, charge in r²SCAN's bands or a semimetal's gap on the k-mesh. They aren't statistical, and leave out the method's own error."}, "search": ["the learned potential PET-MAD, with D3's dispersion, relaxed 32 placings, and has a work of separation of 1.21 J/m² for this one", "SrCuAs ends, before relaxing and in one cell of its face, in Cu, As at 1.2 Å, Sr₂ at 2.4 Å", "PtGeSe ends, before relaxing and in one cell of its face, in Se₂, Pt₂ at 0.8 Å, Ge₂ at 1.5 Å, Ge₂ at 3.0 Å"], "other_endings": [], "bonding": "shortest distance across 2.37 Å (Se–Cu, the film's atom first); contacts within 1.17 times their covalent radii and 0.7 Å of both atoms' shortest: Se–Cu 4.2 per nm² at 2.37–2.84 Å, Ge–Cu 1.4 per nm² at 2.51 Å, Pt–Cu 4.2 per nm² at 2.72–2.96 Å, Se–Sr 2.8 per nm² at 3.21–3.23 Å", "structure": {"cell_A": [[8.484, 0.0, 0.0], [0.0, 8.512, 0.0], [0.0, 0.0, 60.48]], "symbols": "Cu As Sr Sr Cu As Cu As Sr Sr Cu As Cu As Sr Sr Cu As Cu As Sr Sr Cu As Cu As Sr Sr Cu As Cu As Sr Sr As Cu Cu As Sr Sr Cu As Cu As Sr Sr Cu As Cu As Sr Sr Cu As Cu As Sr Sr Cu As Cu As Sr Sr Cu As Cu As Sr Sr As Cu Se Se Pt Pt Ge Ge Ge Ge Pt Pt Se Se Se Se Pt Pt Ge Ge Ge Ge Pt Pt Se Se Se Se Pt Pt Ge Ge Ge Ge Pt Pt Se Se Se Se Pt Pt Ge Ge Ge Ge Pt Pt Se Se Se Se Pt Pt Ge Ge Ge Ge Pt Pt Se Se Se Se Pt Pt Ge Ge Ge Ge Pt Pt Se Se Se Se Pt Pt Ge Ge Ge Ge Pt Pt Se Se Se Se Pt Pt Ge Ge Ge Ge Pt Pt Se Se", "substrate_atoms": 72, "positions_from_the_learned_potential_A": [[2.12, 6.38, 6.99], [8.48, 6.38, 7.83], [2.12, 0.02, 9.1], [2.12, 4.23, 9.1], [4.24, 6.38, 10.27], [4.24, 2.13, 10.22], [2.12, 2.13, 11.49], [2.12, 6.38, 11.48], [0.0, 0.0, 12.71], [0.0, 4.26, 12.71], [2.12, 6.38, 13.93], [2.12, 2.13, 13.93], [0.0, 2.13, 15.16], [0.0, 6.38, 15.16], [2.12, 0.0, 16.38], [2.12, 4.26, 16.38], [4.24, 6.38, 17.61], [4.24, 2.13, 17.61], [2.12, 2.13, 18.83], [2.12, 6.38, 18.83], [0.0, 0.0, 20.06], [0.0, 4.26, 20.06], [2.12, 6.38, 21.28], [2.12, 2.13, 21.28], [0.0, 2.13, 22.5], [0.0, 6.38, 22.5], [2.12, 8.5, 23.74], [2.12, 4.27, 23.73], [4.24, 6.38, 24.97], [4.23, 2.13, 24.92], [2.13, 2.13, 26.1], [2.11, 6.39, 26.17], [8.46, 8.39, 27.51], [0.02, 4.33, 27.43], [2.21, 1.97, 28.47], [0.04, 2.12, 29.34], [6.36, 6.38, 6.99], [4.24, 6.38, 7.83], [6.37, 0.02, 9.1], [6.36, 4.23, 9.1], [8.48, 6.38, 10.27], [0.0, 2.13, 10.22], [6.36, 2.13, 11.49], [6.36, 6.38, 11.48], [4.24, 0.0, 12.71], [4.24, 4.26, 12.71], [6.36, 6.38, 13.93], [6.36, 2.13, 13.93], [4.24, 2.13, 15.16], [4.24, 6.38, 15.16], [6.36, 0.0, 16.38], [6.36, 4.26, 16.38], [8.48, 6.38, 17.61], [8.48, 2.13, 17.61], [6.36, 2.13, 18.83], [6.36, 6.38, 18.83], [4.24, 0.0, 20.06], [4.24, 4.26, 20.06], [6.36, 6.38, 21.28], [6.36, 2.13, 21.28], [4.24, 2.13, 22.5], [4.24, 6.38, 22.5], [6.36, 8.5, 23.74], [6.36, 4.28, 23.73], [8.48, 6.39, 24.96], [0.01, 2.12, 24.95], [6.34, 2.16, 26.02], [6.36, 6.38, 26.18], [4.27, 8.41, 27.47], [4.2, 4.35, 27.5], [6.32, 2.26, 28.36], [4.34, 2.11, 29.65], [1.29, 6.94, 53.48], [2.26, 1.71, 53.49], [0.16, 4.85, 52.6], [0.18, 0.58, 52.6], [7.52, 2.72, 52.06], [6.54, 7.96, 52.06], [0.18, 5.87, 50.41], [1.19, 0.6, 50.41], [2.25, 6.99, 49.76], [2.3, 2.68, 49.76], [0.17, 3.84, 49.0], [7.65, 0.59, 49.0], [1.3, 6.95, 47.33], [2.27, 1.72, 47.34], [0.16, 4.78, 46.57], [0.1, 0.59, 46.58], [7.51, 2.7, 45.87], [6.51, 7.95, 45.87], [0.15, 5.82, 44.35], [1.15, 0.57, 44.35], [2.22, 6.97, 43.64], [2.28, 2.65, 43.64], [0.15, 3.85, 42.88], [7.66, 0.57, 42.88], [1.3, 6.95, 41.22], [2.27, 1.72, 41.22], [0.16, 4.78, 40.46], [0.1, 0.59, 40.46], [7.51, 2.7, 39.75], [6.51, 7.95, 39.76], [0.15, 5.82, 38.23], [1.15, 0.57, 38.23], [2.22, 6.97, 37.53], [2.28, 2.65, 37.53], [0.15, 3.85, 36.76], [7.66, 0.57, 36.77], [1.29, 6.96, 35.13], [2.28, 1.73, 35.1], [0.18, 4.78, 34.37], [0.13, 0.61, 34.36], [7.53, 2.71, 33.63], [6.54, 7.97, 33.75], [0.18, 5.95, 32.21], [1.24, 0.59, 32.14], [2.29, 6.98, 31.52], [2.3, 2.7, 31.36], [0.1, 4.09, 30.67], [7.74, 0.4, 30.75], [5.53, 2.69, 53.48], [6.5, 5.97, 53.49], [4.4, 0.59, 52.6], [4.42, 4.84, 52.6], [3.28, 6.97, 52.06], [2.29, 3.7, 52.06], [4.42, 1.61, 50.41], [5.44, 4.85, 50.41], [6.49, 2.73, 49.76], [6.55, 6.94, 49.76], [4.41, 8.1, 49.0], [3.41, 4.84, 49.0], [5.54, 2.7, 47.33], [6.52, 5.98, 47.34], [4.41, 0.53, 46.57], [4.34, 4.84, 46.58], [3.27, 6.96, 45.87], [2.27, 3.7, 45.87], [4.39, 1.57, 44.35], [5.39, 4.83, 44.35], [6.46, 2.71, 43.64], [6.53, 6.91, 43.64], [4.4, 8.11, 42.88], [3.42, 4.82, 42.88], [5.54, 2.7, 41.22], [6.52, 5.98, 41.22], [4.41, 0.53, 40.46], [4.34, 4.84, 40.46], [3.27, 6.96, 39.75], [2.27, 3.7, 39.76], [4.39, 1.57, 38.23], [5.39, 4.83, 38.23], [6.46, 2.71, 37.53], [6.53, 6.91, 37.53], [4.4, 8.11, 36.76], [3.42, 4.82, 36.77], [5.55, 2.7, 35.09], [6.51, 5.95, 35.13], [4.41, 0.54, 34.34], [4.35, 4.82, 34.33], [3.3, 6.96, 33.73], [2.27, 3.71, 33.62], [4.41, 1.55, 32.07], [5.37, 4.82, 32.05], [6.48, 2.72, 31.38], [6.52, 6.91, 31.54], [4.41, 7.99, 30.59], [3.4, 4.88, 30.55]], "relaxed_positions_A": [[2.12, 6.38, 6.99], [8.48, 6.38, 7.83], [2.12, 0.02, 9.1], [2.12, 4.23, 9.1], [4.24, 6.38, 10.27], [4.24, 2.13, 10.22], [2.12, 2.13, 11.49], [2.12, 6.38, 11.48], [0.0, 0.0, 12.71], [0.0, 4.26, 12.71], [2.12, 6.38, 13.93], [2.12, 2.13, 13.93], [0.0, 2.13, 15.16], [0.0, 6.38, 15.16], [2.12, 0.0, 16.38], [2.12, 4.26, 16.38], [4.24, 6.38, 17.61], [4.24, 2.13, 17.61], [2.12, 2.13, 18.83], [2.12, 6.38, 18.83], [0.0, 0.0, 20.06], [0.0, 4.26, 20.06], [2.12, 6.38, 21.28], [2.12, 2.13, 21.28], [0.0, 2.13, 22.5], [0.0, 6.38, 22.5], [2.12, 8.49, 23.74], [2.11, 4.28, 23.73], [4.23, 6.38, 24.95], [4.22, 2.13, 24.93], [2.13, 2.14, 26.09], [2.1, 6.39, 26.17], [8.44, 8.41, 27.43], [0.0, 4.35, 27.42], [2.19, 1.96, 28.48], [0.01, 2.09, 29.3], [6.36, 6.38, 6.99], [4.24, 6.38, 7.83], [6.37, 0.02, 9.1], [6.36, 4.23, 9.1], [8.48, 6.38, 10.27], [0.0, 2.13, 10.22], [6.36, 2.13, 11.49], [6.36, 6.38, 11.48], [4.24, 0.0, 12.71], [4.24, 4.26, 12.71], [6.36, 6.38, 13.93], [6.36, 2.13, 13.93], [4.24, 2.13, 15.16], [4.24, 6.38, 15.16], [6.36, 0.0, 16.38], [6.36, 4.26, 16.38], [8.48, 6.38, 17.61], [8.48, 2.13, 17.61], [6.36, 2.13, 18.83], [6.36, 6.38, 18.83], [4.24, 0.0, 20.06], [4.24, 4.26, 20.06], [6.36, 6.38, 21.28], [6.36, 2.13, 21.28], [4.24, 2.13, 22.5], [4.24, 6.38, 22.5], [6.36, 8.5, 23.73], [6.36, 4.28, 23.73], [8.47, 6.39, 24.94], [-0.0, 2.12, 24.96], [6.33, 2.16, 26.0], [6.35, 6.39, 26.17], [4.26, 8.41, 27.45], [4.18, 4.36, 27.47], [6.29, 2.27, 28.37], [4.32, 2.12, 29.63], [1.33, 6.96, 53.51], [2.3, 1.73, 53.52], [0.2, 4.87, 52.63], [0.22, 0.6, 52.63], [7.56, 2.73, 52.09], [6.58, 7.98, 52.09], [0.22, 5.89, 50.44], [1.24, 0.61, 50.44], [2.29, 7.0, 49.79], [2.35, 2.7, 49.79], [0.21, 3.86, 49.03], [7.7, 0.6, 49.03], [1.34, 6.97, 47.36], [2.31, 1.74, 47.37], [0.21, 4.8, 46.61], [0.14, 0.6, 46.61], [7.55, 2.72, 45.9], [6.55, 7.97, 45.9], [0.19, 5.84, 44.38], [1.19, 0.59, 44.38], [2.26, 6.98, 43.67], [2.33, 2.67, 43.67], [0.19, 3.87, 42.91], [7.7, 0.58, 42.91], [1.34, 6.97, 41.25], [2.31, 1.74, 41.25], [0.21, 4.8, 40.49], [0.14, 0.6, 40.49], [7.55, 2.72, 39.79], [6.55, 7.97, 39.79], [0.19, 5.84, 38.26], [1.19, 0.59, 38.27], [2.26, 6.98, 37.56], [2.33, 2.67, 37.56], [0.19, 3.87, 36.8], [7.7, 0.58, 36.8], [1.34, 6.97, 35.15], [2.32, 1.75, 35.13], [0.22, 4.79, 34.4], [0.17, 0.62, 34.4], [7.58, 2.72, 33.64], [6.58, 8.01, 33.76], [0.2, 5.9, 32.23], [1.25, 0.59, 32.16], [2.31, 6.97, 31.56], [2.32, 2.69, 31.39], [0.14, 4.03, 30.67], [7.74, 0.39, 30.78], [5.57, 2.7, 53.51], [6.54, 5.98, 53.52], [4.44, 0.61, 52.63], [4.46, 4.85, 52.63], [3.32, 6.99, 52.09], [2.33, 3.72, 52.09], [4.46, 1.63, 50.44], [5.48, 4.87, 50.44], [6.54, 2.75, 49.79], [6.59, 6.95, 49.79], [4.45, 8.12, 49.03], [3.45, 4.86, 49.03], [5.58, 2.71, 47.36], [6.56, 5.99, 47.37], [4.45, 0.54, 46.61], [4.38, 4.86, 46.61], [3.31, 6.97, 45.9], [2.31, 3.71, 45.9], [4.43, 1.58, 44.38], [5.43, 4.84, 44.38], [6.5, 2.73, 43.67], [6.57, 6.92, 43.67], [4.44, 8.12, 42.91], [3.46, 4.84, 42.91], [5.58, 2.71, 41.25], [6.56, 5.99, 41.25], [4.45, 0.54, 40.49], [4.38, 4.86, 40.49], [3.31, 6.97, 39.79], [2.31, 3.71, 39.79], [4.43, 1.58, 38.26], [5.43, 4.84, 38.27], [6.5, 2.73, 37.56], [6.57, 6.92, 37.56], [4.44, 8.12, 36.8], [3.46, 4.84, 36.8], [5.58, 2.72, 35.11], [6.55, 5.97, 35.14], [4.45, 0.55, 34.37], [4.38, 4.83, 34.34], [3.35, 6.97, 33.75], [2.3, 3.71, 33.63], [4.44, 1.54, 32.07], [5.39, 4.8, 32.07], [6.51, 2.69, 31.41], [6.54, 6.89, 31.58], [4.42, 7.98, 30.63], [3.4, 4.85, 30.56]], "largest_force_eV_per_A": 0.019}, "notes_on_the_results": {"warnings": ["In r²SCAN's narrower gaps the two crystals' bands overlap, so charge that passes between them may make the offsets too small."]}, "run_times": ["structure search with the learned potential PET-MAD and D3 (168 atoms): 361 s on 16 vCPUs (AMD EPYC).", "r²SCAN+rVV10 potentials and edges of a bulk crystal in our DFT code, 2 runs (6 to 12 atoms): 8 to 9 s each on 16 vCPUs (AMD EPYC).", "HSE06 band edges of a bulk crystal in our DFT code, 2 runs (6 to 12 atoms): 10 to 22 s each on 16 vCPUs (AMD EPYC).", "r²SCAN+rVV10 relaxation of a slab in our DFT code, 3 runs (72 to 168 atoms): 87 to 607 s each on 16 vCPUs (AMD EPYC).", "r²SCAN+rVV10 single point of a slab in our DFT code (168 atoms): 473 s on 60 vCPUs (Intel Xeon).", "r²SCAN+rVV10 single point of a slab in our DFT code, 2 runs (72 to 96 atoms): 138 to 149 s each on 16 vCPUs (AMD EPYC, Intel Xeon)."]}